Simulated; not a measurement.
{"series": "Selective deposition: each precursor on a layer of SiMe₃(NMe₂) [(dimethylamino)trimethylsilane] on amorphous HfO₂ with 6.7 F per nm²", "what_changes": "the precursor", "about": "These values are gathered from the members' own records, and the series may have further members that aren't given here. A pair of members is compared in the methods that have both. The methods disagree on it if two put it in opposite orders, each by more than any stated margin, and it's otherwise too close to tell if one is within that margin. Signs are counted likewise. A percentage is null where the mean size is within the margin. Agreement between methods doesn't show that they're right.", "quantities": [{"quantity": "the whole precursor's adsorption energy on the full layer, in eV", "methods_and_checks": ["Plane-wave PAW DFT on slabs in the DFT code. Learned potentials proposed the structures, r²SCAN+rVV10 converged them, and any other method is a single point on those. Energies have no zero-point terms. Each member has the fastest of its searched reactions, by transition-state theory at 250 °C and 10 Pa, so the sort can change along the series. A product can fall back until its by-product leaves, or until a further step uses it up, which is assumed to take a second. An H atom that splits off an arriving molecule on a metal is assumed not to return. The layer is one packing in a small periodic cell, on an ideal slab, and a missing molecule repeats in every cell. A real layer has a range of gaps, and boundaries and dirt, and can spread aside to make room. A co-reactant can also change it, as by hydrolysing a silane's remaining ligands. So these numbers don't say whether a real film grows. No barrier in a layer has been checked against a measurement. Forty cases on layers were searched again, from another seed and with twice the effort. In r²SCAN+rVV10, 76 bound states moved by 0.06 eV on average (5% of the binding), and three were lower by 0.2 to 0.9 eV. 126 reactions' tops moved by 0.15 eV (13% of their mean distance from the gas's level): 12 were lower by 0.2 to 1.3 eV, and 14 higher by 0.2 to 1.0. So the fastest rate at 250 °C moved over a hundredfold on 17 of 75 faces. Both searches share their potentials and their rules for sites, and can miss the same path. These are calculated steps on ideal slabs, and no forecast of whether or where a film grows, even where the methods agree. A rule that we built on such steps called 22 of 50 published cases of selective deposition rightly (44%), where always saying “no selectivity” gets 25."], "members": [{"member": "MoCl₅ [molybdenum pentachloride]", "r²SCAN+rVV10": -0.96, "rev-vdW-DF2": -0.79, "optB88-vdW": -1.07, "HSE06-D3(BJ)": -1.22}, {"member": "MoO₂Cl₂ [dichlorodioxomolybdenum]", "r²SCAN+rVV10": -1.37, "rev-vdW-DF2": -1.0, "optB88-vdW": -1.22, "HSE06-D3(BJ)": -1.38, "ωB97M-V": -1.29}], "agreement": {"margin": 0.1, "all methods": {"on_each_member's_sign": {"agree": 2, "disagree": 0}, "on_each_pair's_order": {"agree": 1, "disagree": 0}}, "rev-vdW-DF2 against r²SCAN+rVV10": {"on_each_member's_sign": {"agree": 2, "disagree": 0}, "on_each_pair's_order": {"agree": 1, "disagree": 0}, "mean_difference": 0.27, "mean_absolute_difference_as_percent_of_the_mean_size": 23.2, "mean_absolute_difference_in_changes_between_members_as_percent_of_their_mean_size": 48.8}, "optB88-vdW against r²SCAN+rVV10": {"on_each_member's_sign": {"agree": 2, "disagree": 0}, "on_each_pair's_order": {"agree": 1, "disagree": 0}, "mean_difference": 0.02, "mean_absolute_difference_as_percent_of_the_mean_size": 11.2, "mean_absolute_difference_in_changes_between_members_as_percent_of_their_mean_size": 63.4}, "HSE06-D3(BJ) against r²SCAN+rVV10": {"on_each_member's_sign": {"agree": 2, "disagree": 0}, "on_each_pair's_order": {"agree": 1, "disagree": 0}, "mean_difference": -0.135, "mean_absolute_difference_as_percent_of_the_mean_size": 11.6, "mean_absolute_difference_in_changes_between_members_as_percent_of_their_mean_size": 61.0}}}, {"quantity": "the energy of the fastest reaction's top on the full layer, from the reactants, in eV"}, {"quantity": "the whole precursor's adsorption energy on the layer with one molecule missing, in eV", "methods_and_checks": ["Plane-wave PAW DFT on slabs in the DFT code. Learned potentials proposed the structures, r²SCAN+rVV10 converged them, and any other method is a single point on those. Energies have no zero-point terms. Each member has the fastest of its searched reactions, by transition-state theory at 250 °C and 10 Pa, so the sort can change along the series. A product can fall back until its by-product leaves, or until a further step uses it up, which is assumed to take a second. An H atom that splits off an arriving molecule on a metal is assumed not to return. The layer is one packing in a small periodic cell, on an ideal slab, and a missing molecule repeats in every cell. A real layer has a range of gaps, and boundaries and dirt, and can spread aside to make room. A co-reactant can also change it, as by hydrolysing a silane's remaining ligands. So these numbers don't say whether a real film grows. No barrier in a layer has been checked against a measurement. Forty cases on layers were searched again, from another seed and with twice the effort. In r²SCAN+rVV10, 76 bound states moved by 0.06 eV on average (5% of the binding), and three were lower by 0.2 to 0.9 eV. 126 reactions' tops moved by 0.15 eV (13% of their mean distance from the gas's level): 12 were lower by 0.2 to 1.3 eV, and 14 higher by 0.2 to 1.0. So the fastest rate at 250 °C moved over a hundredfold on 17 of 75 faces. Both searches share their potentials and their rules for sites, and can miss the same path. These are calculated steps on ideal slabs, and no forecast of whether or where a film grows, even where the methods agree. A rule that we built on such steps called 22 of 50 published cases of selective deposition rightly (44%), where always saying “no selectivity” gets 25."], "members": [{"member": "MoCl₅ [molybdenum pentachloride]", "r²SCAN+rVV10": -1.75, "rev-vdW-DF2": -1.29, "optB88-vdW": -1.54, "HSE06-D3(BJ)": -1.97}, {"member": "MoO₂Cl₂ [dichlorodioxomolybdenum]", "r²SCAN+rVV10": -1.43, "rev-vdW-DF2": -1.07, "optB88-vdW": -1.29, "HSE06-D3(BJ)": -1.49, "ωB97M-V": -1.35}], "agreement": {"margin": 0.1, "all methods": {"on_each_member's_sign": {"agree": 2, "disagree": 0}, "on_each_pair's_order": {"agree": 1, "disagree": 0}}, "rev-vdW-DF2 against r²SCAN+rVV10": {"on_each_member's_sign": {"agree": 2, "disagree": 0}, "on_each_pair's_order": {"agree": 1, "disagree": 0}, "mean_difference": 0.41, "mean_absolute_difference_as_percent_of_the_mean_size": 25.8, "mean_absolute_difference_in_changes_between_members_as_percent_of_their_mean_size": 31.3}, "optB88-vdW against r²SCAN+rVV10": {"on_each_member's_sign": {"agree": 2, "disagree": 0}, "on_each_pair's_order": {"agree": 1, "disagree": 0}, "mean_difference": 0.175, "mean_absolute_difference_as_percent_of_the_mean_size": 11.0, "mean_absolute_difference_in_changes_between_members_as_percent_of_their_mean_size": 21.9}, "HSE06-D3(BJ) against r²SCAN+rVV10": {"on_each_member's_sign": {"agree": 2, "disagree": 0}, "on_each_pair's_order": {"agree": 1, "disagree": 0}, "mean_difference": -0.14, "mean_absolute_difference_as_percent_of_the_mean_size": 8.8, "mean_absolute_difference_in_changes_between_members_as_percent_of_their_mean_size": 50.0}}}, {"quantity": "the energy of the fastest reaction's top on the layer with one molecule missing, from the reactants, in eV"}]}